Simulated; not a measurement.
{"property": "local vibrational modes of a defect", "host": "silicon", "formula": "Si", "defect": "Bi on a site of Si paired with an interstitial Si", "symbol": "Bi_Si–Si_i", "charge": "+1", "space_group_of_the_host": "Fd-3m", "series": ["Local modes of an interstitial Si paired with another defect, in silicon", "Local modes of Bi_Si–Si_i in silicon, by charge", "Local modes of Bi_Si–Si_i(+1) across hosts"], "method": "Every value is calculated by DFT, and not measured, in the plane-wave PAW program VASP 6.6.1, and is in the meta-GGA r²SCAN unless it's under another method's name. The cell has 216 sites, on the lattice of r²SCAN in our DFT code, with one mean-value k-point, a cutoff of 500 eV and the PAW files Bi_d_GW and Si. Its charge has a uniform background, and its forces no correction for that. Each run began with a rough one in PBEsol, from neutral atoms, whose mismatch in charge can set off a BRMIX warning there. The form and spin that it starts from were the lowest at this charge in HSE06, in a search of many sites, shapes and spins in our DFT code, on an earlier build, in which this charge is stable for some Fermi levels. That leaves out states whose carrier spreads into the host's bands. Such a search misses a lower form in about 4% of cases. r²SCAN relaxed that start, and moved the light atom (Si#1) by ±0.02 Å along three axes. The other force constants began as the perfect supercell's in r²SCAN, with guessed springs for new bonds. Those that a local mode needs were then calculated, by further moves along it, until at least 95% of it lay along calculated moves. That analysis is by our own code. To compare methods, r²SCAN, the screened hybrid HSE06 and the GGAs PBEsol and RPBE were each set to relax the defect in a cell of 64 sites with one k-point, and to move one light atom there along its stiffest axis. All keep that one lattice. Each method's own would change its values. There is no dispersion term, spin–orbit coupling, temperature or zero-point expansion of the lattice.", "lab_check": "For modes of heavier atoms, r²SCAN passed a check against 45 measured lines in semiconductors, with none in an oxide. It found no mode for one. Its harmonic values of the rest were 2.0% off on average and 9% at worst, and its changes between defects in one host were 8% off, with the right sign in 269 of the 270 that were over 3%. HSE06 was about 2% off, and PBEsol and RPBE 3 to 4% too low. Over both H and heavier atoms, 45 isotope shifts were 4.6% off. Most of the measured lines were read in abstracts, reviews and tables, and no mode in a gap of the host's bands was among them.", "known_error": "In four defects in silicon, a 2×2×2 k-mesh changed the local modes in this cell by at most 1.3%. But it changed the two of H beside Pt by 6% and 25%, and H beside Ag didn't converge on it, so a defect with a deep level and a soft bond can be much further off. Harder PAW files at 950 eV changed 115 defects' modes by 0.5% on average and 7% at most. Moving every atom changed three defects' by at most 0.2%. A mode near a band's edge can count as local in one cell and not in another, and one can be missed if it's weakly localised, above all in a gap, or if it lies mostly on a displaced neighbour. Under 1,000 cm⁻¹ HSE06's values, which come from its forces, are now and then rough. ", "definitions": "A local mode here lies outside the perfect crystal's phonon bands (over 1% above their top, or in a gap and 2.5% clear of them), and has at least 30% of its kinetic energy on the light atoms and their neighbours. The defect's other atoms may have modes of their own, which are given apart, and only where they were calculated and lie over 2% above the bands. The point group is that of the atoms within about 3 Å of the defect, to 0.05 Å. Modes that it makes degenerate are given as one, at their mean, since the cell's shape and its k-points can split them, and can lower the point group too. Wavenumbers are harmonic unless they're called anharmonic, and are for each element's commonest isotope. Whether a mode shows in infrared absorption or Raman scattering isn't calculated. A light atom's force constants and own wavenumbers are with every other atom held, along its three principal axes, and aren't lines of a spectrum. Its quartiles are those of the wavenumbers among which its kinetic energy along that axis is shared once all atoms move. Inside the host's bands these are rough, since they rest mostly on the perfect crystal's force constants, and are no sharp lines. A small v is a vacancy.", "structure_in_r²SCAN": {"shape": "One Si lies between the sites, with 7 Si at 2.44 to 3.14 Å and 1 Bi at 2.63 Å. One Si lies between the sites, with 7 Si at 2.34 to 2.93 Å. One Bi lies on a 4-fold site of Si, with 4 Si at 2.62 to 2.66 Å. A 4-fold site of Si is empty, 1.64 Å from the Si, 1.40 Å from the Si and 2.40 Å from the Bi.", "point_group": "Cs", "atoms_Å": {"Si#1": "0.000 0.000 0.000", "Si#2": "-1.706 0.316 -1.710", "Si#3": "-2.374 -0.392 0.557", "Si#4": "0.561 -0.422 -2.381", "Bi#5": "0.461 2.541 0.470", "Si#6": "-0.833 -1.684 1.868", "Si#7": "1.899 -1.697 -0.868", "Si#8": "2.012 1.014 1.997"}, "largest_force_left_eV/Å": 0.009}, "electrons_in_r²SCAN": {"net_spin_μB": 0, "least_gap_within_one_spin_at_the_k_point_eV": 0.89, "energies_of_other_net_spins_above_it_unrelaxed_with_64_sites_and_one_k_point_eV": {"2 μB": 0.93}}, "top_of_the_host's_phonon_bands_in_r²SCAN": "519 cm⁻¹, from the force constants of a perfect cell of 216 sites.", "local_modes": "In r²SCAN none was found about Si#1, whose motion is shared among the host's own modes, or only weakly localised.", "light_atoms_in_r²SCAN": [{"atom": "Si#1", "neighbours_Å": {"Si#2": 2.436, "Si#3": 2.47, "Si#4": 2.483, "Bi#5": 2.625, "Si#6": 2.649, "Si#7": 2.691, "Si#8": 3.011}, "principal_axes": [{"axis": "-0.53 -0.68 -0.50", "force_constant_eV/Å²": 10.7, "own_wavenumber_cm⁻¹": 322, "quartiles_cm⁻¹": [270, 320, 360]}, {"axis": "-0.68 0.00 0.73", "force_constant_eV/Å²": 7.44, "own_wavenumber_cm⁻¹": 269, "quartiles_cm⁻¹": [170, 260, 300]}, {"axis": "0.50 -0.73 0.46", "force_constant_eV/Å²": 6.09, "own_wavenumber_cm⁻¹": 243, "quartiles_cm⁻¹": [160, 220, 270]}]}], "own_wavenumber_of_Si#1_along_its_stiffest_axis": {"by_method_with_64_sites_and_one_k_point_cm⁻¹": {"r²SCAN": 330, "HSE06": 339, "PBEsol": 302, "RPBE": 307}, "methods'_range_as_%_of_their_mean": 11.4}, "bonds_by_method_with_64_sites_and_one_k_point_Å": {"mean from Si#1 to Si#2, Si#3 and Si#4": {"r²SCAN": 2.456, "HSE06": 2.46, "PBEsol": 2.485, "RPBE": 2.484}}, "host_crystal": {"primitive_cell_Å": ["0.0000 2.7221 -2.7221", "-2.7221 -2.7221 0.0000", "0.0000 2.7221 2.7221"], "supercell_matrices": {"216 sites": [[-3, -6, -3], [-3, 0, 3], [-3, 0, -3]], "64 sites": [[-2, -4, -2], [-2, 0, 2], [-2, 0, -2]]}}, "run_times": ["r²SCAN relaxation, force constants and local modes, in VASP, in the main cell (217 atoms): 1,483 s on 32 vCPUs (AMD EPYC).", "r²SCAN relaxation and displacements, in VASP, in the small cell (65 atoms): 339 s on 16 vCPUs (AMD EPYC).", "HSE06 relaxation and displacements, in VASP, in the small cell (65 atoms): 710 s on 16 vCPUs (AMD EPYC).", "PBEsol relaxation and displacements, in VASP, in the small cell (65 atoms): 89 s on 16 vCPUs (Intel Xeon).", "RPBE relaxation and displacements, in VASP, in the small cell (65 atoms): 136 s on 16 vCPUs (Intel Xeon).", "r²SCAN single point at another spin, in VASP, in the small cell (65 atoms): 58 s on 16 vCPUs (AMD EPYC)."]}